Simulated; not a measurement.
{"formula": "Ca5As3F", "space_group": "I4/mcm", "property": "lattice thermal conductivity", "of": {"temperature_K": 300}, "method": {"name": "harmonic phonons by finite displacements in r²SCAN", "program": "Our DFT code for the forces and phonopy 4.13 for the interpolation, with our own scripts for the force constants and sums", "known_error": "In our tests of r²SCAN, 11 of 136 crystals with a measured structure had an imaginary mode, and in 7 crystals whose lowest mode was at 20i to 73i cm⁻¹, VASP's lay within 9 cm⁻¹ of it."}, "notes": ["Wavevectors q are in the reciprocal axes of the conventional cell.", "The remaining notes are on the crystal's structure and ground state.", "The gap in r²SCAN is typically 20 to 30% too narrow, by our tests."], "caution": "Some of these results are doubtful; see the notes after them.", "values": {"conductivity_W_per_m_K": null}, "structure": {"cell": {"a": 8.008, "c": 13.416}, "sites": [["Ca", "4c", 0, 0, 0], ["Ca", "16l", 0.1514, 0.6514, 0.137], ["As", "4a", 0, 0, 0.25], ["As", "8h", 0.3437, 0.8437, 0], ["F", "4b", 0, 0.5, 0.25]], "relaxed_in": "r²SCAN", "starting_structure": "a guess, made by putting other elements into another crystal's structure, and relaxing or resizing it with learned potentials"}, "ground_state": {"method": "r²SCAN", "program": "our DFT code", "energy_above_hull_meV_per_atom": 0, "magnetic_order": "none"}, "notes_on_the_results": {"notes": ["No conductivity was calculated, since the Boltzmann equation needs every phonon to be real.", "There are imaginary modes at 1 of the 4 wavevectors that were calculated. The lowest calculated mode is 18i cm⁻¹ at the zone-boundary point q = (0, 0, 1). It has 96% of its kinetic energy on Ca. Ca moves furthest. So the crystal would probably distort at 0 K, unless zero-point motion prevents it. Heat can make such a structure stable, which harmonic phonons can't show."]}, "run_times": {"this_property": ["Our DFT code, r²SCAN single point (18 atoms, 4×4×4 k-mesh): 14 s on 4 vCPUs (AMD EPYC).", "Our DFT code, r²SCAN single point, 41 runs: from 13 s (18 atoms, 4×4×4 k-mesh) to 51 s (36 atoms, 32 k-points) on 16 vCPUs (AMD EPYC), summing to 22 min.", "Our DFT code, r²SCAN DFPT permittivity and Born charges with their ground state (18 atoms, 75 k-points, further k-points of its own for the field's response): 42 s on 16 vCPUs (AMD EPYC).", "phonopy, phonon spectrum and thermal properties from given force constants (18 atoms): 4 s on 4 vCPUs (AMD EPYC).", "phonopy, phonon density of states from given force constants (18 atoms): 2 s on 4 vCPUs (AMD EPYC).", "Together these used 6.2 vCPU-hours."]}}